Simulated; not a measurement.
{"title": "Ordered monolayers of R–SO₃H (R = octyl) on bare tetragonal SrTiO₃(001), SrO-ended", "method": "Plane-wave PAW DFT in VASP 6.6.1, at 0 K with no vibrations. rev-vdW-DF2 relaxed the structures, and r²SCAN+rVV10, optB88-vdW and BEEF-vdW are single points on those. The three vdW-DFs use VASP's recommended PAW datasets at 500 eV, and r²SCAN+rVV10 harder ones at 600 eV. The single points have real-space projectors, a dipole correction and on a metal a finer mesh of k-points than the relaxations. Smearing is Gaussian, of 0.15 eV on a metal and otherwise 0.03, and energies are extrapolated to none. At each density, rigid molecules with extended chains were packed from random starts, the learned potential PET-MAD-S with D3 relaxed and varied the best of those, and DFT relaxed the lowest few. The free molecule is the lowest of up to four conformers, with its chain extended. A second search on the potential began from the lowest arrangements of the heads and their protons that it had found with ethyl tails.", "known_errors": "This kind of calculation missed our marks against measured monolayers, each of which was compared at its measured density, or else at the one with the lowest energy per molecule. For 33 layers the change of work function was off by 0.5 to 0.6 eV (69 to 87%, by the functional), mostly too negative, which is about as poor as guessing one value. Only 8 of those were measured from a clean face, and there rev-vdW-DF2 was off by 0.4 eV (56%). The tilts of 22 were off by 23° (109%), mostly too large. The thicknesses of 13 were off by 18%, and the densities of 18 by 19%, both mostly too small. The energies are unchecked. A second, harder search of 55 random layers found a packing over 0.1 eV lower for 3 of them, by up to 0.3 eV (16%). It moved their changes of work function, which depend strongly on the packing, by about 0.14 eV (12%) on average, and by up to 1.6 eV. Finer k-points moved 16 layers' energies by at most 0.02 eV (0.3% on average). The layer is a perfect crystal with at most three molecules in its cell, on a flat face. So small a cell can space the heads unevenly, which overstates a layer's crowding. A real layer has disordered chains, domains and pinholes, and may rebuild the face, as thiolates do on Cu, Ag and Au by binding adatoms. The search started from the stated form of the head, with acidic protons free to move, so another form may be lower. No barrier to forming the layer, or to its falling apart, was calculated. The energies leave out the entropy that a gas loses on binding, and any solvent, so they don't by themselves say which density forms. ", "face": {"name": "bare tetragonal SrTiO₃(001), SrO-ended", "made": "The slab was cut from the bulk crystal, with 5 planes, of which the lowest 2 are held. Its back is bare and relaxed. It keeps the lattice constants of r²SCAN+rVV10, and was relaxed again in each layer's own cell.", "caveat": "This slab is the plain cut of the crystal's low-temperature form, and leaves out any reconstruction of the real face.", "known_error": "This slab is thin: with four more planes, one layer's change of work function grew by 0.29 eV (12%), and the energy moved by at most 0.05 eV (4%). "}, "molecule": {"formula": "C₈H₁₈O₃S", "smiles": "OS(=O)(=O)CCCCCCCC", "R": "octyl"}, "equation": "R–SO₃H → RSO₃* + H*", "notation": "* marks what is on the face, and a negative energy is downhill from the clean face and the gas. The H* is on one of the face's anions. A tilt is from the face's normal, and the thickness runs from the clean face's highest atom to each molecule's highest, both other than H, and is averaged over the cell's molecules. The change of work function is that of the vacuum level over the face, against that under the slab. It leaves out band bending.", "layers": [{"molecules_per_nm²": 4.95, "area_per_molecule_Å²": 20.2, "molecules_in_the_cell": 3, "k_points": "3×2", "energy_of_the_equation_per_molecule_eV": {"rev-vdW-DF2": -3.04, "r²SCAN+rVV10": -3.31, "optB88-vdW": -3.51, "BEEF-vdW": -2.66}, "energy_per_area_in_rev-vdW-DF2_eV_per_nm²": -15.1, "change_of_work_function_eV": {"rev-vdW-DF2": 1.95, "r²SCAN+rVV10": 2.16, "optB88-vdW": 1.98, "BEEF-vdW": 2.12}, "tilt_of_each_tail_degrees": [31, 31, 28], "thickness_Å": 12.0, "gauche_bonds_within_the_cell's_tails": 0, "each_molecule's_bonds_to_the_face_Å": ["O–Sr 2.55, O–Sr 2.64, O–Sr 3.08", "O–Sr 2.53, O–Sr 2.55, O–Sr 2.59, O–Sr 2.73, O–Sr 2.96", "O–Sr 2.56, O–Sr 2.75, O–Sr 2.80"], "packings_relaxed_with_the_potential": 480, "DFT's_other_packings_above_it_eV_per_molecule": [0.0, 0.05]}, {"molecules_per_nm²": 3.3, "area_per_molecule_Å²": 30.3, "molecules_in_the_cell": 1, "k_points": "3×3", "energy_of_the_equation_per_molecule_eV": {"rev-vdW-DF2": -3.37, "r²SCAN+rVV10": -3.62, "optB88-vdW": -3.81, "BEEF-vdW": -3.27}, "energy_per_area_in_rev-vdW-DF2_eV_per_nm²": -11.1, "change_of_work_function_eV": {"rev-vdW-DF2": 1.38, "r²SCAN+rVV10": 1.55, "optB88-vdW": 1.4, "BEEF-vdW": 1.49}, "tilt_of_each_tail_degrees": [52], "thickness_Å": 9.4, "gauche_bonds_within_the_cell's_tails": 0, "each_molecule's_bonds_to_the_face_Å": ["O–Sr 2.62, O–Sr 2.68, O–Sr 2.74, O–Sr 2.84"], "packings_relaxed_with_the_potential": 239, "DFT's_other_packings_above_it_eV_per_molecule": [0.03, 0.07]}, {"molecules_per_nm²": 2.2, "area_per_molecule_Å²": 45.4, "molecules_in_the_cell": 2, "k_points": "2×2", "energy_of_the_equation_per_molecule_eV": {"rev-vdW-DF2": -3.46, "r²SCAN+rVV10": -3.71, "optB88-vdW": -3.88, "BEEF-vdW": -3.35}, "energy_per_area_in_rev-vdW-DF2_eV_per_nm²": -7.6, "change_of_work_function_eV": {"rev-vdW-DF2": 1.24, "r²SCAN+rVV10": 1.37, "optB88-vdW": 1.25, "BEEF-vdW": 1.31}, "tilt_of_each_tail_degrees": [88, 68], "thickness_Å": 6.4, "gauche_bonds_within_the_cell's_tails": 0, "each_molecule's_bonds_to_the_face_Å": ["O–Sr 2.67, O–Sr 2.71, O–Sr 2.76, O–Sr 2.78", "O–Sr 2.51, O–Sr 2.52"], "packings_relaxed_with_the_potential": 448, "DFT's_other_packings_above_it_eV_per_molecule": [0.01, 0.02, 0.03, 0.08]}], "between_the_densities": {"molecules_per_nm²_with_the_lowest_energy_per_molecule": {"rev-vdW-DF2": 2.2, "r²SCAN+rVV10": 2.2, "optB88-vdW": 2.2, "BEEF-vdW": 2.2}, "one_density_is_within_0.05_eV_of_the_lowest_in_every_method": true, "energy_of_each_added_molecule_eV": {"from 2.20 to 3.30 per nm²": {"rev-vdW-DF2": -3.2, "r²SCAN+rVV10": -3.4, "optB88-vdW": -3.7, "BEEF-vdW": -3.1}, "from 3.30 to 4.95 per nm²": {"rev-vdW-DF2": -2.4, "r²SCAN+rVV10": -2.7, "optB88-vdW": -2.9, "BEEF-vdW": -1.4}}, "note": "An added molecule's energy is a small difference between two layers, which magnifies their errors several times."}, "structure_of_one_layer": {"molecules_per_nm²": 4.95, "cell_Å": [[5.502, 0.0, 0.0], [0.0, 11.005, 0.0], [0.0, 0.0, 42.0]], "atoms_Å": ["Sr 2.75 0.00 1.19 held", "Sr 5.50 2.75 1.19 held", "O 5.50 0.00 1.00 held", "O 2.75 2.75 1.00 held", "Ti 2.75 2.75 2.92 held", "Ti 5.50 0.00 2.92 held", "O 1.31 1.44 2.95 held", "O 4.19 4.06 2.96 held", "O 4.06 1.31 2.96 held", "O 1.44 4.19 2.95 held", "Sr 5.49 2.75 5.01", "Sr 2.72 -0.03 4.97", "O 2.81 2.72 5.02", "O -0.00 0.14 4.95", "Ti 5.48 -0.06 6.86", "Ti 2.73 2.75 6.94", "O 4.03 4.29 7.06", "O 1.51 1.28 7.06", "O 1.24 3.99 6.87", "O 4.26 1.52 7.15", "Sr 2.74 -0.16 8.92", "Sr 5.50 2.85 8.92", "O 5.56 -0.35 8.89", "O 2.63 3.06 9.02", "Sr 2.75 5.50 1.19 held", "Sr 5.50 8.26 1.19 held", "O 5.50 5.50 1.00 held", "O 2.75 8.25 1.00 held", "Ti 2.75 8.26 2.92 held", "Ti 5.50 5.50 2.92 held", "O 1.31 6.94 2.95 held", "O 4.19 9.57 2.96 held", "O 4.06 6.82 2.96 held", "O 1.44 9.69 2.95 held", "Sr 5.49 8.23 4.97", "Sr 2.76 5.51 5.01", "O 2.77 8.21 4.88", "O -0.04 5.48 4.96", "Ti 5.51 5.51 6.87", "Ti 2.76 8.21 6.94", "O 4.00 9.80 6.78", "O 1.53 6.72 6.88", "O 1.25 9.54 6.78", "O 4.32 7.02 6.94", "Sr 2.78 5.67 9.23", "Sr 5.54 8.20 9.10", "O 5.76 5.61 9.01", "O 2.74 8.34 8.72", "O -0.63 1.25 10.92", "S 0.60 0.80 11.67", "O 0.57 -0.61 11.99", "O 1.77 1.22 10.84", "C 0.70 1.71 13.19", "C 1.73 1.13 14.16", "C 1.85 2.06 15.37", "C 2.95 1.68 16.36", "C 3.01 2.63 17.55", "C 4.11 2.31 18.56", "C 4.14 3.28 19.74", "C 5.21 2.94 20.78", "H 0.97 2.74 12.91", "H -0.32 1.72 13.61", "H 2.71 1.05 13.65", "H 1.43 0.12 14.47", "H 0.87 2.08 15.91", "H 2.03 3.09 15.01", "H 3.92 1.69 15.83", "H 2.80 0.64 16.71", "H 2.03 2.62 18.07", "H 3.14 3.66 17.18", "H 3.97 1.27 18.94", "H 5.09 2.32 18.05", "H 4.30 4.30 19.36", "H 3.15 3.29 20.23", "H 5.24 3.68 21.59", "H 5.04 1.95 21.23", "H 6.21 2.92 20.31", "O 1.60 7.68 11.05", "S 2.90 8.23 11.47", "O 4.02 7.34 11.01", "O 3.18 9.62 11.09", "C 2.83 8.21 13.25", "C 4.02 8.88 13.93", "C 3.88 8.86 15.46", "C 5.06 9.54 16.16", "C 4.98 9.47 17.69", "C 6.17 10.12 18.39", "C 6.09 10.05 19.91", "C 7.31 10.67 20.60", "H 1.89 8.74 13.46", "H 2.70 7.15 13.53", "H 4.10 9.92 13.57", "H 4.96 8.39 13.63", "H 3.79 7.82 15.81", "H 2.94 9.37 15.75", "H 5.12 10.59 15.84", "H 6.01 9.06 15.83", "H 4.89 8.42 18.01", "H 4.04 9.97 18.02", "H 7.10 9.62 18.05", "H 6.26 11.18 18.07", "H 5.17 10.56 20.25", "H 5.98 8.99 20.23", "H 7.22 10.63 21.70", "H 8.23 10.14 20.32", "H 7.43 11.72 20.31", "O 4.53 4.21 10.86", "S 3.78 4.32 12.16", "O 2.52 5.05 11.90", "O 3.57 3.06 12.84", "C 4.93 5.28 13.17", "C 4.73 5.14 14.67", "C 5.91 5.77 15.41", "C 5.86 5.62 16.93", "C 7.04 6.30 17.62", "C 7.02 6.18 19.14", "C 8.21 6.89 19.80", "C 8.21 6.77 21.32", "H 5.92 4.89 12.87", "H 4.88 6.31 12.81", "H 4.66 4.07 14.94", "H 3.78 5.61 15.00", "H 5.98 6.84 15.14", "H 6.85 5.31 15.03", "H 5.83 4.55 17.19", "H 4.91 6.06 17.30", "H 7.07 7.37 17.33", "H 7.98 5.86 17.23", "H 6.08 6.61 19.54", "H 7.02 5.12 19.43", "H 9.15 6.47 19.39", "H 8.21 7.95 19.50", "H 9.08 7.29 21.77", "H 7.30 7.22 21.75", "H 8.26 5.72 21.64", "H 5.27 0.18 9.68", "H 2.61 2.56 9.87", "H 5.40 5.33 9.89"]}, "run_times": ["rev-vdW-DF2 relaxation of a molecule in VASP, with the learned potential PET-MAD-S choosing the steps, 2 runs (30 atoms): 287 to 395 s each on 32 vCPUs (AMD EPYC).", "single points of a molecule in VASP, in rev-vdW-DF2, optB88-vdW, BEEF-vdW (30 atoms): 355 s on 32 vCPUs (AMD EPYC).", "single points of a molecule in VASP, in r²SCAN+rVV10 (30 atoms): 346 s on 32 vCPUs (AMD EPYC).", "search over packings with the learned potential PET-MAD-S and D3, 12 runs (84 to 138 atoms): 852 to 1,998 s each on 32 vCPUs (AMD EPYC, Intel Xeon).", "rev-vdW-DF2 relaxation in VASP, with the learned potential PET-MAD-S choosing the steps, 13 runs (54 to 138 atoms): 341 to 4,036 s each on 32 vCPUs (AMD EPYC, Intel Xeon).", "rev-vdW-DF2 relaxation in VASP, with the learned potential PET-MAD-S choosing the steps, 4 runs (24 to 48 atoms): 489 to 1,675 s each on 16 vCPUs (AMD EPYC, Intel Xeon).", "single points in VASP, in rev-vdW-DF2, optB88-vdW, BEEF-vdW, 4 runs (54 to 138 atoms): 292 to 1,804 s each on 32 vCPUs (AMD EPYC, Intel Xeon).", "single points in VASP, in r²SCAN+rVV10, 6 runs (24 to 138 atoms): 403 to 3,350 s each on 32 vCPUs (AMD EPYC, Intel Xeon).", "single points in VASP, in rev-vdW-DF2, with spin, 3 runs (54 to 138 atoms): 317 to 1,935 s each on 32 vCPUs (AMD EPYC).", "single points in VASP, in rev-vdW-DF2, optB88-vdW, BEEF-vdW, 2 runs (24 to 48 atoms): 655 to 1,416 s each on 16 vCPUs (AMD EPYC).", "search over packings with the learned potential PET-MAD-S and D3, 6 runs (36 to 54 atoms): 134 to 385 s each on 16 vCPUs (AMD EPYC, Intel Xeon)."]}